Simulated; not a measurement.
{"material": "P4₂/mnm MgSb₂O₆(100) on Pm-3m BaZrO₃(100)", "family": "junctions of semiconductors and insulators", "design": {"substrate": "BaZrO3", "film": "MgSb2O6", "fit": 1}, "method": "One abrupt interface between two stoichiometric slabs in vacuum, at 0 K, with the film strained to the substrate. Indices are on the axes of each space group's standard setting. Each crystal was relaxed beforehand in r²SCAN+rVV10 in VASP. The learned potential PET-MAD ranked its faces and endings, and with D3 chose the arrangement, and but for magnetic metals and some other magnets set the film's thinning and inner displacements and each slab's far face, which DFT holds as they are. r²SCAN+rVV10 in our DFT code (PAW, 480 eV, dipole correction) relaxed up to 6 Å on each side of the interface, and the same atoms of each slab alone, for up to three pairs of endings. The values are those of the pair with the highest work of separation less the cost of its two cuts, which is the potential's less what the bare slabs gain in DFT. Band edges are those of the unstrained bulk crystals in HSE06, plus any spin–orbit shift from r²SCAN in VASP, lined up by the atoms' potentials in each slab's middle, and followed to the interface along any field there.", "check_against_measurements": {"summary": "The valence offsets were compared with published measurements on 103 pairs, whatever face was measured, and the conduction offsets on 40, many of them derived from measured gaps. They were 0.91 and 0.93 eV off (root mean square). Half of the valence offsets were within 0.38 eV, but 19 missed by over 1 eV, and the worst by 3.9 eV. Sorted afterwards, those with a face that is said to be made neutral by a partly filled plane, or with a warning of a field, did no better than predicting no change, and those with a gap of over 6 eV were about 1.2 eV off. The work and the dipole are unchecked. About a fifth of the library was added after this comparison: most of its magnets, ordered alloys and semimetals, every crystal of over 24 atoms, and those with Pr, Nd or a noble gas.", "properties": {"valence offset": {"bar": "missed, with a mean error in a change of 0.92 eV, against a bar of 0.35 and 1.76 for predicting no change", "least_change_taken_as_resolved": "0.95 eV"}, "conduction offset": {"bar": "missed, with a mean error in a change of 0.70 eV, against a bar of 0.35 and 1.42 for predicting no change", "least_change_taken_as_resolved": "0.95 eV"}}}, "warnings": ["Nothing tests how far the two crystals would react in time, or whether this interface could be grown. Other faces, endings or oxygen contents can give very different values."], "caution": "Some of these results are doubtful; see the notes after them.", "substrate": {"formula": "BaZrO3", "space_group": "Pm-3m", "lattice_lengths_A": [4.195, 4.195, 4.195], "face": "(100)", "cells_in_the_ending": 1, "outer_planes_before_relaxing": "ZrO₂, BaO at 2.1 Å", "on_the_relaxed_bare_face": "each element's outermost atom lies at a depth of 0.0 Å for O, 0.0 Å for Zr and 1.9 Å for Ba", "hse06_gap_eV": 4.68, "r2scan_rvv10_gap_without_spin_orbit_coupling_eV": 3.74, "spin_orbit_coupling_included": true, "bare_ionisation_energy_eV": 6.44, "bare_electron_affinity_eV": 1.76}, "film": {"formula": "MgSb2O6", "space_group": "P4_2/mnm", "lattice_lengths_A": [4.65, 4.65, 9.254], "face": "(100)", "cells_in_the_ending": 1, "outer_planes_before_relaxing": "O₃, MgSb₂ at 0.9 Å, O₃ at 1.8 Å, O₃ at 2.3 Å", "on_the_relaxed_bare_face": "each element's outermost atom lies at a depth of 0.0 Å for O, 1.0 Å for Mg and 1.1 Å for Sb", "note": "The lattice lengths are the unstrained crystal's, and the bare levels the strained film's.", "hse06_gap_eV": 3.27, "r2scan_rvv10_gap_without_spin_orbit_coupling_eV": 2.16, "spin_orbit_coupling_included": true, "bare_ionisation_energy_eV": 9.49, "bare_electron_affinity_eV": 6.22}, "fit": "2 cells of MgSb₂O₆(100) on 5 of BaZrO₃(100), with [010] along [012], in 88.0 Å² and 269 atoms; the film is strained by +1.4% and +0.9% in the plane and −1.1% along its normal", "values": {"valence_offset_eV": -1.12, "conduction_offset_eV": -2.52, "work_of_separation_J_per_m2": 1.38, "shortest_distance_across_A": 1.89, "interface_dipole_eV": 1.93, "alignment": "staggered (type II), with the lower conduction edge in MgSb₂O₆ and the higher valence edge in BaZrO₃"}, "standard_errors": {}, "definitions": {"valence_offset_eV": "The film's valence edge less the substrate's.", "conduction_offset_eV": "The film's conduction edge less the substrate's.", "work_of_separation_J_per_m2": "The energy to part the interface into two relaxed slabs, with the film still strained.", "shortest_distance_across_A": "The shortest distance between an atom of the substrate and one of the film.", "interface_dipole_eV": "How far joining raises the film's levels against the substrate's, from where a common vacuum level puts them."}, "search": ["the learned potential PET-MAD, with D3's dispersion, relaxed 32 placings of 2 pairs of endings, and has a work of separation of 1.44 J/m² for this one", "BaZrO₃ ends, before relaxing and in one cell of its face, in ZrO₂, BaO at 2.1 Å", "MgSb₂O₆ ends, before relaxing and in one cell of its face, in O₃, MgSb₂ at 0.9 Å, O₃ at 1.8 Å, O₃ at 2.3 Å"], "other_endings": ["in the same DFT with BaZrO₃ ending in BaO, ZrO₂ at 2.1 Å, which ranks 0.90 J/m² behind: valence offset −2.82 eV, conduction offset −4.23 eV, dipole +1.81 eV and work of separation 0.49 J/m², with a bare ionisation energy of 4.86 eV for BaZrO₃ and O–Ba nearest across (its joined cell's furthest atom, of O, moved 0.74 Å; less sure, for a field in a slab and charge in r²SCAN's own bands)"], "bonding": "shortest distance across 1.89 Å (Sb–O, the film's atom first); contacts within 1.17 times their covalent radii and 0.7 Å of both atoms' shortest: Sb–O 2.3 per nm² at 1.89–1.91 Å, O–Zr 5.7 per nm² at 2.11–2.80 Å", "structure": {"cell_A": [[4.195, 8.389, 0.0], [-8.389, 4.195, 0.0], [0.0, 0.0, 53.76]], "symbols": "Ba O Zr O O Ba O Zr O O Ba O Zr O O Ba O Zr O O Ba O Zr O O Ba O Zr O O Ba O Zr O O Ba O Zr O O Ba O Zr O O Ba O Zr O O Ba O Zr O O Ba O Zr O O Ba O Zr O O Ba O Zr O O Ba O Zr O O Ba O Zr O O Ba O Zr O O Ba O Zr O O Ba O Zr O O Ba O Zr O O Ba O Zr O O Ba O Zr O O Ba O Zr O O Ba O Zr O O Ba O Zr O O O O O Mg Sb Sb O O O O O O Mg Sb Sb O O O O O O Mg Sb Sb O O O O O O Mg Sb Sb O O O O O O Mg Sb Sb O O O O O O Mg Sb Sb O O O O O O Mg Sb Sb O O O O O O Mg Sb Sb O O O O O O Mg Sb Sb O O O O O O Mg Sb Sb O O O O O O Mg Sb Sb O O O O O O Mg Sb Sb O O O O O O Mg Sb Sb O O O O O O Mg Sb Sb O O O O O O Mg Sb Sb O O O O O O Mg Sb Sb O O O", "substrate_atoms": 125, "positions_from_the_learned_potential_A": [[-4.19, 4.2, 7.48], [-2.11, 6.29, 7.33], [-2.1, 6.29, 9.37], [-4.2, 6.29, 9.39], [-2.1, 4.19, 9.39], [-4.19, 4.19, 11.54], [-2.1, 6.29, 11.52], [-2.1, 6.29, 13.61], [-4.19, 6.29, 13.61], [-2.1, 4.19, 13.61], [-4.19, 4.19, 15.71], [-2.1, 6.29, 15.71], [-2.1, 6.29, 17.8], [-4.19, 6.29, 17.8], [-2.1, 4.19, 17.8], [-4.19, 4.19, 19.9], [-2.1, 6.29, 19.9], [-2.11, 6.28, 22.01], [-4.2, 6.28, 21.99], [-2.11, 4.19, 21.97], [-4.21, 4.19, 24.06], [-2.1, 6.32, 24.11], [-1.97, 5.95, 26.23], [-3.99, 6.39, 26.01], [-1.97, 3.99, 26.16], [-4.19, 8.39, 7.48], [-2.11, 10.48, 7.33], [-2.1, 10.49, 9.37], [-4.2, 10.48, 9.39], [-2.1, 8.39, 9.39], [-4.19, 8.39, 11.54], [-2.1, 10.49, 11.52], [-2.1, 10.49, 13.61], [-4.19, 10.49, 13.61], [-2.1, 8.39, 13.61], [-4.19, 8.39, 15.71], [-2.1, 10.49, 15.71], [-2.1, 10.49, 17.8], [-4.19, 10.49, 17.8], [-2.1, 8.39, 17.8], [-4.19, 8.39, 19.9], [-2.1, 10.49, 19.9], [-2.1, 10.49, 22.05], [-4.19, 10.51, 21.92], [-2.09, 8.39, 21.95], [-4.14, 8.47, 24.08], [-2.25, 10.41, 24.15], [-2.16, 10.83, 26.37], [-4.23, 10.66, 26.06], [-2.33, 9.17, 27.54], [-8.38, 4.2, 7.48], [-6.3, 6.29, 7.33], [-6.29, 6.29, 9.37], [-0.0, 2.09, 9.39], [-6.29, 4.19, 9.39], [-4.19, 12.58, 11.54], [-6.29, 6.29, 11.52], [-6.29, 6.29, 13.61], [-0.0, 2.1, 13.61], [-6.29, 4.19, 13.61], [0.0, 0.0, 15.71], [-6.29, 6.29, 15.71], [-6.29, 6.29, 17.8], [-0.0, 2.1, 17.8], [-6.29, 4.19, 17.8], [0.0, 0.0, 19.9], [-6.29, 6.29, 19.9], [-6.29, 6.3, 22.02], [0.0, 2.1, 21.91], [-6.27, 4.19, 22.01], [-8.37, 4.19, 24.1], [-6.43, 6.33, 24.11], [-5.97, 6.5, 26.18], [0.98, 2.23, 27.56], [-6.15, 4.38, 25.87], [0.01, 4.2, 7.48], [2.09, 6.29, 7.33], [2.1, 6.29, 9.37], [-0.0, 6.29, 9.39], [2.1, 4.19, 9.39], [0.0, 4.19, 11.54], [2.1, 6.29, 11.52], [2.1, 6.29, 13.61], [0.0, 6.29, 13.61], [2.1, 4.19, 13.61], [-0.0, 4.19, 15.71], [2.1, 6.29, 15.71], [2.1, 6.29, 17.8], [0.0, 6.29, 17.8], [2.1, 4.19, 17.8], [-0.0, 4.19, 19.9], [2.1, 6.29, 19.9], [2.1, 6.29, 21.97], [-0.01, 6.25, 21.94], [-6.26, 8.39, 21.95], [0.04, 4.19, 24.03], [2.11, 6.31, 24.0], [2.09, 6.31, 26.05], [-0.05, 6.37, 25.85], [-6.25, 8.44, 25.71], [0.01, 8.39, 7.48], [-2.11, 2.09, 7.33], [-2.1, 2.1, 9.37], [-0.0, 10.48, 9.39], [2.1, 8.39, 9.39], [0.0, 8.39, 11.54], [-2.1, 2.1, 11.52], [-2.1, 2.1, 13.61], [0.0, 10.49, 13.61], [2.1, 8.39, 13.61], [-0.0, 8.39, 15.71], [-2.1, 2.1, 15.71], [-2.1, 2.1, 17.8], [0.0, 10.49, 17.8], [2.1, 8.39, 17.8], [-0.0, 8.39, 19.9], [-2.1, 2.1, 19.9], [-2.08, 2.09, 22.03], [-4.19, 2.11, 22.05], [2.07, 8.4, 21.95], [-0.04, 8.31, 24.0], [-1.88, 2.12, 24.16], [-2.44, 1.92, 26.18], [-0.14, 10.33, 25.71], [2.04, 8.37, 25.8], [-4.27, 5.43, 46.43], [1.08, 2.76, 46.43], [-1.7, 3.89, 46.31], [-5.56, 6.67, 45.47], [0.03, 3.84, 45.33], [-2.78, 5.25, 45.33], [-0.89, 5.51, 44.59], [1.86, 4.19, 44.49], [-3.6, 6.92, 44.49], [-3.37, 4.08, 43.88], [-0.54, 2.67, 43.88], [-6.16, 5.46, 43.92], [-0.3, 6.7, 42.99], [-3.08, 8.13, 43.03], [2.52, 5.33, 43.02], [-4.87, 8.04, 42.14], [0.74, 5.16, 42.11], [-2.15, 6.61, 42.11], [-4.5, 5.18, 41.63], [1.01, 2.42, 41.63], [-1.73, 3.83, 41.6], [-5.53, 6.72, 40.71], [0.07, 3.92, 40.71], [-2.74, 5.32, 40.71], [-0.95, 5.4, 39.81], [1.82, 4.06, 39.78], [-3.68, 6.81, 39.78], [-3.42, 4.06, 39.34], [-0.54, 2.61, 39.33], [-6.19, 5.4, 39.31], [-0.29, 6.72, 38.41], [-3.08, 8.11, 38.41], [2.5, 5.32, 38.41], [-4.87, 8.03, 37.51], [0.75, 5.18, 37.48], [-2.13, 6.63, 37.48], [-4.49, 5.18, 37.04], [1.01, 2.43, 37.04], [-1.72, 3.84, 37.01], [-5.53, 6.72, 36.11], [0.07, 3.92, 36.11], [-2.74, 5.32, 36.11], [-0.95, 5.4, 35.21], [1.82, 4.06, 35.18], [-3.68, 6.81, 35.18], [-3.42, 4.06, 34.74], [-0.54, 2.61, 34.73], [-6.19, 5.4, 34.71], [-0.29, 6.72, 33.81], [-3.08, 8.11, 33.81], [2.5, 5.32, 33.81], [-4.87, 8.04, 32.89], [0.75, 5.18, 32.86], [-2.12, 6.64, 32.87], [-4.5, 5.19, 32.4], [1.01, 2.41, 32.41], [-1.77, 3.85, 32.37], [-5.52, 6.7, 31.49], [0.03, 3.89, 31.53], [-2.73, 5.39, 31.48], [-0.91, 5.39, 30.59], [1.79, 4.0, 30.57], [-3.62, 6.89, 30.52], [-3.45, 4.19, 30.08], [-0.55, 2.7, 30.05], [-6.23, 5.47, 29.97], [-0.19, 6.68, 29.23], [-2.97, 8.09, 29.0], [2.6, 5.21, 29.33], [-4.86, 7.98, 28.28], [1.35, 5.76, 28.0], [-1.97, 6.57, 28.21], [-2.17, 9.63, 46.43], [3.17, 6.95, 46.43], [0.4, 8.09, 46.31], [-3.46, 10.86, 45.47], [2.13, 8.03, 45.33], [-0.68, 9.44, 45.33], [1.21, 9.71, 44.59], [3.96, 8.38, 44.49], [-1.5, 11.11, 44.49], [-1.28, 8.28, 43.88], [1.56, 6.86, 43.88], [-4.06, 9.65, 43.92], [-2.4, 2.5, 42.99], [-5.18, 3.93, 43.03], [0.42, 1.14, 43.02], [-6.97, 3.84, 42.14], [-1.36, 0.97, 42.11], [-4.25, 2.41, 42.11], [-2.4, 9.37, 41.63], [3.1, 6.62, 41.63], [0.37, 8.03, 41.6], [-3.43, 10.91, 40.71], [2.16, 8.11, 40.71], [-0.64, 9.52, 40.71], [1.15, 9.59, 39.81], [3.92, 8.25, 39.78], [-1.59, 11.0, 39.78], [-1.32, 8.25, 39.34], [1.56, 6.81, 39.33], [-4.1, 9.59, 39.31], [-2.38, 2.52, 38.41], [-5.18, 3.92, 38.41], [0.41, 1.13, 38.41], [-6.97, 3.84, 37.51], [-1.35, 0.99, 37.48], [-4.23, 2.43, 37.48], [-2.4, 9.38, 37.04], [3.11, 6.63, 37.04], [0.37, 8.04, 37.01], [-3.43, 10.91, 36.11], [2.16, 8.11, 36.11], [-0.64, 9.52, 36.11], [1.15, 9.59, 35.21], [3.92, 8.25, 35.18], [-1.59, 11.0, 35.18], [-1.32, 8.25, 34.74], [1.56, 6.81, 34.73], [-4.1, 9.59, 34.71], [-2.38, 2.52, 33.81], [-5.18, 3.92, 33.81], [0.41, 1.13, 33.81], [-6.97, 3.86, 32.89], [-1.34, 1.01, 32.86], [-4.24, 2.42, 32.88], [-2.42, 9.35, 32.41], [3.13, 6.64, 32.43], [0.39, 8.01, 32.41], [-3.44, 10.93, 31.5], [2.18, 8.13, 31.51], [-0.65, 9.46, 31.54], [1.12, 9.61, 30.62], [3.87, 8.32, 30.46], [-1.59, 10.97, 30.65], [-1.23, 8.28, 30.04], [1.63, 6.79, 30.19], [-3.98, 9.66, 29.98], [-2.49, 2.59, 29.34], [-5.31, 3.88, 29.33], [0.26, 1.17, 28.98], [-7.04, 3.69, 28.33], [-1.53, 1.39, 28.09], [-4.33, 2.89, 28.06]], "relaxed_positions_A": [[-4.19, 4.2, 7.48], [-2.11, 6.29, 7.33], [-2.1, 6.29, 9.37], [-4.2, 6.29, 9.39], [-2.1, 4.19, 9.39], [-4.19, 4.19, 11.54], [-2.1, 6.29, 11.52], [-2.1, 6.29, 13.61], [-4.19, 6.29, 13.61], [-2.1, 4.19, 13.61], [-4.19, 4.19, 15.71], [-2.1, 6.29, 15.71], [-2.1, 6.29, 17.8], [-4.19, 6.29, 17.8], [-2.1, 4.19, 17.8], [-4.19, 4.19, 19.9], [-2.1, 6.29, 19.9], [-2.11, 6.28, 22.0], [-4.21, 6.28, 22.01], [-2.11, 4.19, 21.98], [-4.21, 4.19, 24.04], [-2.1, 6.3, 24.12], [-1.98, 5.94, 26.22], [-4.0, 6.4, 26.03], [-1.95, 3.99, 26.18], [-4.19, 8.39, 7.48], [-2.11, 10.48, 7.33], [-2.1, 10.49, 9.37], [-4.2, 10.48, 9.39], [-2.1, 8.39, 9.39], [-4.19, 8.39, 11.54], [-2.1, 10.49, 11.52], [-2.1, 10.49, 13.61], [-4.19, 10.49, 13.61], [-2.1, 8.39, 13.61], [-4.19, 8.39, 15.71], [-2.1, 10.49, 15.71], [-2.1, 10.49, 17.8], [-4.19, 10.49, 17.8], [-2.1, 8.39, 17.8], [-4.19, 8.39, 19.9], [-2.1, 10.49, 19.9], [-2.1, 10.48, 22.03], [-4.19, 10.51, 21.95], [-2.1, 8.38, 21.97], [-4.15, 8.47, 24.04], [-2.25, 10.4, 24.16], [-2.18, 10.81, 26.31], [-4.24, 10.63, 26.06], [-2.3, 9.2, 27.58], [-8.38, 4.2, 7.48], [-6.3, 6.29, 7.33], [-6.29, 6.29, 9.37], [-0.0, 2.09, 9.39], [-6.29, 4.19, 9.39], [-4.19, 12.58, 11.54], [-6.29, 6.29, 11.52], [-6.29, 6.29, 13.61], [0.0, 2.1, 13.61], [-6.29, 4.19, 13.61], [0.0, 0.0, 15.71], [-6.29, 6.29, 15.71], [-6.29, 6.29, 17.8], [0.0, 2.1, 17.8], [-6.29, 4.19, 17.8], [0.0, 0.0, 19.9], [-6.29, 6.29, 19.9], [-6.3, 6.3, 22.0], [0.0, 2.1, 21.93], [-6.27, 4.18, 22.02], [-8.39, 4.19, 24.06], [-6.43, 6.31, 24.11], [-5.97, 6.49, 26.15], [1.02, 2.27, 27.61], [-6.15, 4.37, 25.9], [0.01, 4.2, 7.48], [2.09, 6.29, 7.33], [2.1, 6.29, 9.37], [-0.0, 6.29, 9.39], [2.1, 4.19, 9.39], [0.0, 4.19, 11.54], [2.1, 6.29, 11.52], [2.1, 6.29, 13.61], [0.0, 6.29, 13.61], [2.1, 4.19, 13.61], [0.0, 4.19, 15.71], [2.1, 6.29, 15.71], [2.1, 6.29, 17.8], [0.0, 6.29, 17.8], [2.1, 4.19, 17.8], [0.0, 4.19, 19.9], [2.1, 6.29, 19.9], [2.1, 6.29, 21.96], [-0.01, 6.25, 21.95], [-6.27, 8.38, 21.97], [0.04, 4.19, 24.01], [2.09, 6.3, 24.0], [2.08, 6.3, 26.04], [-0.06, 6.4, 25.9], [-6.26, 8.43, 25.73], [0.01, 8.39, 7.48], [-2.11, 2.09, 7.33], [-2.1, 2.1, 9.37], [-0.0, 10.48, 9.39], [2.1, 8.39, 9.39], [0.0, 8.39, 11.54], [-2.1, 2.1, 11.52], [-2.1, 2.1, 13.61], [0.0, 10.49, 13.61], [2.1, 8.39, 13.61], [0.0, 8.39, 15.71], [-2.1, 2.1, 15.71], [-2.1, 2.1, 17.8], [0.0, 10.49, 17.8], [2.1, 8.39, 17.8], [0.0, 8.39, 19.9], [-2.1, 2.1, 19.9], [-2.08, 2.09, 22.01], [-4.19, 2.11, 22.07], [2.07, 8.4, 21.97], [-0.04, 8.31, 23.99], [-1.89, 2.12, 24.16], [-2.43, 1.92, 26.16], [-0.13, 10.32, 25.72], [2.05, 8.36, 25.82], [-4.24, 5.46, 46.42], [1.1, 2.79, 46.42], [-1.67, 3.92, 46.3], [-5.53, 6.69, 45.46], [0.06, 3.87, 45.32], [-2.75, 5.27, 45.32], [-0.86, 5.54, 44.58], [1.89, 4.22, 44.48], [-3.57, 6.95, 44.48], [-3.35, 4.11, 43.87], [-0.51, 2.7, 43.87], [-6.13, 5.49, 43.91], [-0.27, 6.72, 42.98], [-3.05, 8.16, 43.02], [2.54, 5.36, 43.01], [-4.84, 8.06, 42.13], [0.77, 5.19, 42.1], [-2.12, 6.64, 42.1], [-4.47, 5.21, 41.62], [1.03, 2.45, 41.62], [-1.7, 3.86, 41.59], [-5.5, 6.75, 40.7], [0.09, 3.95, 40.7], [-2.71, 5.35, 40.7], [-0.92, 5.43, 39.8], [1.85, 4.09, 39.77], [-3.66, 6.83, 39.77], [-3.39, 4.09, 39.33], [-0.51, 2.64, 39.32], [-6.16, 5.43, 39.3], [-0.26, 6.75, 38.4], [-3.05, 8.14, 38.4], [2.53, 5.35, 38.4], [-4.84, 8.06, 37.5], [0.78, 5.21, 37.47], [-2.11, 6.66, 37.47], [-4.47, 5.21, 37.03], [1.04, 2.46, 37.03], [-1.7, 3.87, 37.0], [-5.5, 6.75, 36.1], [0.09, 3.95, 36.1], [-2.71, 5.35, 36.1], [-0.92, 5.43, 35.2], [1.85, 4.09, 35.17], [-3.66, 6.83, 35.17], [-3.39, 4.09, 34.73], [-0.51, 2.64, 34.72], [-6.16, 5.43, 34.7], [-0.26, 6.75, 33.8], [-3.05, 8.14, 33.8], [2.53, 5.35, 33.8], [-4.85, 8.06, 32.9], [0.78, 5.19, 32.87], [-2.1, 6.66, 32.88], [-4.46, 5.22, 32.42], [1.03, 2.44, 32.42], [-1.73, 3.89, 32.38], [-5.49, 6.72, 31.47], [0.06, 3.92, 31.52], [-2.7, 5.42, 31.47], [-0.87, 5.43, 30.59], [1.83, 4.05, 30.59], [-3.59, 6.92, 30.54], [-3.43, 4.22, 30.1], [-0.52, 2.73, 30.07], [-6.19, 5.48, 29.98], [-0.16, 6.7, 29.2], [-2.94, 8.11, 29.01], [2.63, 5.23, 29.33], [-4.83, 7.99, 28.32], [1.36, 5.75, 28.02], [-1.97, 6.59, 28.23], [-2.14, 9.66, 46.42], [3.2, 6.98, 46.42], [0.43, 8.12, 46.3], [-3.43, 10.89, 45.46], [2.16, 8.06, 45.32], [-0.65, 9.47, 45.32], [1.24, 9.74, 44.58], [3.99, 8.41, 44.48], [-1.47, 11.14, 44.48], [-1.25, 8.31, 43.87], [1.58, 6.89, 43.87], [-4.03, 9.68, 43.91], [-2.37, 2.53, 42.98], [-5.15, 3.96, 43.02], [0.45, 1.16, 43.01], [-6.94, 3.87, 42.13], [-1.33, 1.0, 42.1], [-4.22, 2.44, 42.1], [-2.37, 9.4, 41.62], [3.13, 6.65, 41.62], [0.4, 8.06, 41.59], [-3.41, 10.94, 40.7], [2.19, 8.14, 40.7], [-0.61, 9.54, 40.7], [1.18, 9.62, 39.8], [3.95, 8.28, 39.77], [-1.56, 11.03, 39.77], [-1.3, 8.28, 39.33], [1.59, 6.84, 39.32], [-4.07, 9.62, 39.3], [-2.36, 2.55, 38.4], [-5.15, 3.95, 38.4], [0.44, 1.15, 38.4], [-6.94, 3.87, 37.5], [-1.32, 1.01, 37.47], [-4.2, 2.46, 37.47], [-2.37, 9.41, 37.03], [3.14, 6.65, 37.03], [0.4, 8.06, 37.0], [-3.41, 10.94, 36.1], [2.19, 8.14, 36.1], [-0.61, 9.54, 36.1], [1.18, 9.62, 35.2], [3.95, 8.28, 35.17], [-1.56, 11.03, 35.17], [-1.3, 8.28, 34.73], [1.59, 6.84, 34.72], [-4.07, 9.62, 34.7], [-2.36, 2.55, 33.8], [-5.15, 3.95, 33.8], [0.44, 1.15, 33.8], [-6.95, 3.87, 32.9], [-1.32, 1.03, 32.87], [-4.22, 2.44, 32.89], [-2.39, 9.38, 32.42], [3.15, 6.67, 32.44], [0.42, 8.05, 32.41], [-3.42, 10.96, 31.49], [2.21, 8.16, 31.5], [-0.63, 9.49, 31.53], [1.15, 9.65, 30.63], [3.9, 8.36, 30.49], [-1.56, 11.01, 30.67], [-1.2, 8.31, 30.06], [1.66, 6.82, 30.19], [-3.96, 9.69, 30.0], [-2.47, 2.63, 29.32], [-5.29, 3.9, 29.31], [0.29, 1.19, 28.98], [-7.04, 3.72, 28.36], [-1.49, 1.38, 28.11], [-4.27, 2.9, 28.09]], "largest_force_eV_per_A": 0.052}, "notes_on_the_results": {"warnings": ["The joined cell has rearranged, moving an atom of O in BaZrO₃ by 1.8 Å, and another search could end elsewhere.", "The crystals have begun to react or mix, and the values include that. These atoms have lost at least half of their shortest bonds to their own crystal, and are bonded to the other: 2 O of BaZrO₃ (from Zr to Sb)."]}, "run_times": ["structure search with the learned potential PET-MAD and D3 (269 atoms): 1,251 s on 16 vCPUs (AMD EPYC).", "r²SCAN+rVV10 potentials and edges of a bulk crystal in our DFT code, 2 runs (5 to 18 atoms): 5 to 7 s each on 16 vCPUs (AMD EPYC).", "HSE06 band edges of a bulk crystal in our DFT code, 2 runs (5 to 18 atoms): 5 to 8 s each on 16 vCPUs (AMD EPYC).", "r²SCAN+rVV10 relaxation of a slab in our DFT code, 5 runs (125 to 269 atoms): 48 to 2,205 s each on 16 vCPUs (AMD EPYC, Intel Xeon).", "r²SCAN+rVV10 single point of a slab in our DFT code, 5 runs (125 to 269 atoms): 41 to 263 s each on 16 vCPUs (AMD EPYC, Intel Xeon)."]}